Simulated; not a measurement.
{"property": "local vibrational modes of a defect", "host": "wurtzite AlN", "formula": "AlN", "defect": "B on a site of Al paired with Si on a site of Al", "symbol": "B_Al–Si_Al", "charge": "0", "space_group_of_the_host": "P6_3mc", "series": ["Local modes of Si on a site of Al paired with another defect, in wurtzite AlN", "Local modes of B_Al–Si_Al in wurtzite AlN, by charge", "Local modes of B_Al–Si_Al(0) across hosts"], "method": "Every value is calculated by DFT, and not measured, in the plane-wave PAW program VASP 6.6.1, and is in the meta-GGA r²SCAN unless it's under another method's name. The cell has 72 sites, on the lattice of r²SCAN in our DFT code, with one mean-value k-point, a cutoff of 500 eV and the PAW files Al, B_GW, N_GW_new and Si. Each run began with a rough one in PBEsol. The form and spin that it starts from were the lowest at this charge in HSE06, in a search of many sites, shapes and spins in our DFT code, on an earlier build, in which this charge is stable for some Fermi levels. That leaves out states whose carrier spreads into the host's bands. Such a search misses a lower form in about 4% of cases. r²SCAN relaxed that start, and moved each light atom (B#1 and Si#2) by ±0.02 Å along three axes. The other force constants began as the perfect supercell's in r²SCAN, with guessed springs for new bonds. Those that a local mode needs were then calculated, by further moves along it, until at least 95% of it lay along calculated moves. That analysis is by our own code. To compare methods, the screened hybrid HSE06 and the GGAs PBEsol and RPBE were each set to relax the defect in that cell, and to move it there along the highest of those modes, up to three (only the highest of a degenerate set), allowing for a small change in their shape. All keep that one lattice. Each method's own would change its values. There is no dispersion term, spin–orbit coupling, temperature or zero-point expansion of the lattice.", "lab_check": "For modes of heavier atoms, r²SCAN passed a check against 45 measured lines in semiconductors, with none in an oxide. It found no mode for one. Its harmonic values of the rest were 2.0% off on average and 9% at worst, and its changes between defects in one host were 8% off, with the right sign in 269 of the 270 that were over 3%. HSE06 was about 2% off, and PBEsol and RPBE 3 to 4% too low. Over both H and heavier atoms, 45 isotope shifts were 4.6% off. Most of the measured lines were read in abstracts, reviews and tables, and no mode in a gap of the host's bands was among them.", "known_error": "In 95 defects in oxides, nitrides and other crystals with wide gaps, a cell of about twice this size changed local modes by 0.5% on average and 2.6% at most, but for one that relaxed otherwise. A 2×2×2 k-mesh changed those of about 120 defects by 0.2% on average and 3% at most. Harder PAW files at 950 eV changed 115 defects' modes by 0.5% on average and 7% at most. Moving every atom changed three defects' by at most 0.2%. A mode near a band's edge can count as local in one cell and not in another, and one can be missed if it's weakly localised, above all in a gap, or if it lies mostly on a displaced neighbour. Under 1,000 cm⁻¹ HSE06's values, which come from its forces, are now and then rough. ", "definitions": "A local mode here lies outside the perfect crystal's phonon bands (over 1% above their top, or in a gap and 2.5% clear of them), and has at least 30% of its kinetic energy on the light atoms and their neighbours. The defect's other atoms may have modes of their own, which are given apart, and only where they were calculated and lie over 2% above the bands. The point group is that of the atoms within about 3 Å of the defect, to 0.05 Å. Modes that it makes degenerate are given as one, at their mean, since the cell's shape and its k-points can split them, and can lower the point group too. Wavenumbers are harmonic unless they're called anharmonic, and are for each element's commonest isotope. Whether a mode shows in infrared absorption or Raman scattering isn't calculated. A light atom's force constants and own wavenumbers are with every other atom held, along its three principal axes, and aren't lines of a spectrum. Its quartiles are those of the wavenumbers among which its kinetic energy along that axis is shared once all atoms move. Inside the host's bands these are rough, since they rest mostly on the perfect crystal's force constants, and are no sharp lines. A small v is a vacancy.", "structure_in_r²SCAN": {"shape": "One B lies 0.74 Å from a 4-fold site of Al, with 3 N at 1.60 Å. One Si lies on a 4-fold site of Al, with 4 N at 1.69 to 1.79 Å. Those two atoms are 3.77 Å apart.", "point_group": "C1", "atoms_Å": {"B#1": "0.000 0.000 0.000", "Si#2": "-3.736 -0.390 -0.260", "N#3": "-0.568 1.286 -0.765", "N#4": "0.828 -1.137 -0.767", "N#5": "-0.520 -0.297 1.487", "N#6": "-2.451 -1.312 -0.855", "N#7": "-3.720 -0.339 1.529", "N#8": "-5.252 -1.189 -0.782", "N#9": "-3.740 1.318 -0.806", "Al#10": "0.985 2.259 -0.201", "Al#11": "2.446 -0.275 -0.203"}, "largest_force_left_eV/Å": 0.003}, "electrons_in_r²SCAN": {"net_spin_μB": 1, "moments_in_the_atoms'_spheres_μB": {"B#1": 0.28}, "least_gap_within_one_spin_at_the_k_point_eV": 2.17, "energies_of_other_net_spins_above_it_unrelaxed_eV": {"3 μB": 5.48}}, "top_of_the_host's_phonon_bands_in_r²SCAN": "898 cm⁻¹, from the force constants of a perfect cell of 160 sites. Those lack the long-range field of the longest longitudinal optical waves, which may lie higher, or in a gap. Without that field a gap among the optical bands can also close, and a mode in it then isn't listed.", "local_modes": [{"r²SCAN_wavenumber_cm⁻¹": 966, "degeneracy": 1, "lies": "7% above the host's phonon bands", "motion": "It mainly stretches N#6–Si#2.", "shares_of_its_kinetic_energy": {"N#6": 0.68, "Si#2": 0.21}, "moves_for_a_longest_of_1": {"B#1": "-0.04 0.09 0.05", "Si#2": "-0.29 0.23 0.14", "N#3": "0.04 -0.03 -0.01", "N#4": "-0.03 -0.05 -0.03", "N#5": "0.04 -0.05 -0.02", "N#6": "0.67 -0.65 -0.37", "N#8": "-0.03 -0.05 -0.03"}, "changes_of_bonds_with_those_moves": {"B#1–N#4": 0.14, "Si#2–N#6": 1.38, "Si#2–N#7": -0.11, "Si#2–N#9": -0.16}, "direction_of_Si#2's_move": "69° from the c axis", "isotopes_in_r²SCAN": [{"change": "³⁰Si in place of ²⁸Si at Si#2", "wavenumber_cm⁻¹": 959, "shift_cm⁻¹": -6.6}, {"change": "¹⁵N in place of ¹⁴N at N#6", "wavenumber_cm⁻¹": 944, "shift_cm⁻¹": -21.5}], "by_method_cm⁻¹": {"r²SCAN": 966, "HSE06": 972, "PBEsol": 947, "RPBE": 949}, "methods'_range_as_%_of_their_mean": 2.6}, {"r²SCAN_wavenumber_cm⁻¹": 606, "degeneracy": 1, "lies": "in the gap between the host's phonon bands, from 577 to 623 cm⁻¹", "motion": "It's mostly a motion of other atoms, with under a tenth of its kinetic energy on B#1 and Si#2.", "shares_of_its_kinetic_energy": {"N#3": 0.27, "N#5": 0.18, "Al#10": 0.07, "N#4": 0.06, "B#1": 0.05}, "moves_for_a_longest_of_1": {"B#1": "-0.16 -0.28 0.35", "Si#2": "-0.08 0.05 -0.03", "N#3": "0.60 0.76 0.24", "N#4": "0.44 -0.07 0.20", "N#5": "-0.62 -0.40 -0.35", "N#6": "0.05 0.09 -0.04", "N#7": "-0.06 0.17 0.02", "N#8": "-0.03 0.04 0.15", "N#9": "0.12 0.03 -0.06", "Al#10": "-0.23 -0.25 -0.10", "Al#11": "-0.10 0.01 -0.15"}, "changes_of_bonds_with_those_moves": {"B#1–N#3": 0.62, "B#1–N#4": 0.23, "B#1–N#5": -0.49}, "isotopes_in_r²SCAN": [{"change": "¹⁰B in place of ¹¹B at B#1", "wavenumber_cm⁻¹": 607, "shift_cm⁻¹": 1.4}], "by_method_cm⁻¹": {"r²SCAN": 606, "HSE06": 604, "PBEsol": 596, "RPBE": 600}, "methods'_range_as_%_of_their_mean": 1.6}, {"r²SCAN_wavenumber_cm⁻¹": 601, "degeneracy": 1, "lies": "in the gap between the host's phonon bands, from 577 to 623 cm⁻¹", "motion": "It's mostly a motion of other atoms, with under a tenth of its kinetic energy on B#1 and Si#2.", "shares_of_its_kinetic_energy": {"N#4": 0.36, "N#3": 0.15, "B#1": 0.1, "Al#11": 0.09, "Al#10": 0.03, "N#5": 0.03, "N#9": 0.02}, "moves_for_a_longest_of_1": {"B#1": "-0.36 0.44 0.13", "N#3": "-0.55 -0.32 -0.10", "N#4": "0.90 0.36 0.23", "N#5": "-0.27 0.06 -0.08", "N#6": "0.03 -0.02 -0.04", "N#7": "-0.03 -0.14 0.03", "N#8": "0.00 0.04 -0.07", "N#9": "-0.19 0.06 0.15", "Al#10": "0.18 0.11 0.06", "Al#11": "-0.31 -0.15 -0.13"}, "changes_of_bonds_with_those_moves": {"B#1–N#3": -0.44, "B#1–N#4": 0.66, "B#1–N#5": -0.15}, "isotopes_in_r²SCAN": [{"change": "¹⁰B in place of ¹¹B at B#1", "wavenumber_cm⁻¹": 604, "shift_cm⁻¹": 2.7}, {"change": "¹⁵N in place of ¹⁴N at N#4", "wavenumber_cm⁻¹": 593, "shift_cm⁻¹": -8.1}], "by_method_cm⁻¹": {"r²SCAN": 601, "HSE06": 601, "PBEsol": 593, "RPBE": 595}, "methods'_range_as_%_of_their_mean": 1.4}], "light_atoms_in_r²SCAN": [{"atom": "B#1", "neighbours_Å": {"N#3": 1.601, "N#4": 1.602, "N#5": 1.603}, "principal_axes": [{"axis": "0.40 -0.88 0.26", "force_constant_eV/Å²": 20.4, "own_wavenumber_cm⁻¹": 709, "quartiles_cm⁻¹": [540, 760, 870]}, {"axis": "-0.39 0.10 0.91", "force_constant_eV/Å²": 20.2, "own_wavenumber_cm⁻¹": 706, "quartiles_cm⁻¹": [560, 750, 860]}, {"axis": "0.83 0.47 0.31", "force_constant_eV/Å²": 13.0, "own_wavenumber_cm⁻¹": 566, "quartiles_cm⁻¹": [530, 560, 580]}]}, {"atom": "Si#2", "neighbours_Å": {"N#6": 1.69, "N#7": 1.79, "N#8": 1.791, "N#9": 1.792}, "principal_axes": [{"axis": "-0.70 0.61 0.36", "force_constant_eV/Å²": 40.3, "own_wavenumber_cm⁻¹": 626, "quartiles_cm⁻¹": [330, 530, 840]}, {"axis": "-0.16 -0.63 0.76", "force_constant_eV/Å²": 29.2, "own_wavenumber_cm⁻¹": 533, "quartiles_cm⁻¹": [310, 470, 690]}, {"axis": "0.69 0.48 0.54", "force_constant_eV/Å²": 28.5, "own_wavenumber_cm⁻¹": 526, "quartiles_cm⁻¹": [300, 470, 680]}]}], "bonds_by_method_Å": {"mean from B#1 to N#3, N#4 and N#5": {"r²SCAN": 1.602, "HSE06": 1.592, "PBEsol": 1.58, "RPBE": 1.588}, "Si#2–N#6": {"r²SCAN": 1.69, "HSE06": 1.689, "PBEsol": 1.697, "RPBE": 1.698}}, "host_crystal": {"primitive_cell_Å": ["3.1071 0.0000 0.0000", "-1.5536 2.6908 0.0000", "0.0000 0.0000 4.9789"], "supercell_matrices": {"72 sites": [[-3, -1, -1], [3, 1, -1], [0, -3, 1]]}}, "run_times": ["r²SCAN relaxation, force constants and local modes, in VASP, in the small cell (72 atoms): 7,957 s on 16 vCPUs (AMD EPYC).", "HSE06 relaxation and displacements, in VASP, in the small cell (72 atoms): 1,251 s on 32 vCPUs (Intel Xeon).", "PBEsol relaxation and displacements, in VASP, in the small cell (72 atoms): 818 s on 16 vCPUs (AMD EPYC).", "RPBE relaxation and displacements, in VASP, in the small cell (72 atoms): 692 s on 16 vCPUs (Intel Xeon).", "r²SCAN single point at another spin, in VASP, in the small cell (72 atoms): 145 s on 16 vCPUs (Intel Xeon)."]}